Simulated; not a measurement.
{"formula": "Ca2Pd7Si4", "space_group": "Pmn2_1", "property": "orbital make-up of the electronic states", "method": {"name": "r²SCAN, with Löwdin's projections of the states", "program": "our DFT code", "known_error": "In our tests on 61 crystals, our DFT code and VASP agreed within 0.05 eV on a centre and 1 point on a share nine times in ten, but another choice of orbitals often changes a share by 10 to 60% of itself, and typically moves a centre by 0.1 eV, or by 0.3 for an early metal's d and 0.7 for a metal's p."}, "notes": ["Our DFT code projects the states on free atoms' orbitals, made orthogonal by Löwdin's method, and our own script averages over energy, so counts and shares are approximate.", "A shell's centre is the mean energy of the middle 80% of its filled states, over all its element's atoms, and its marks are the means around their 10% and 90% points. Its count includes its share of the bonds, so a formally empty shell has one too.", "Energies are from the Fermi level, and states are counted down to −12 eV, or −17 for Si 3p. A shell may have gaps between its marks, so its centre is a mean and needn't be a level. Weight in a distant band can pull a mark far out, and the centre too.", "Densities of states are of both spins, and are converged to about 5%, except beside narrow peaks and in dips. Those at the Fermi level are averaged over about 0.1 eV, so beside a steep edge they take in its tail.", "The rest of the states lies in shells that aren't named, such as most elements' outer s, or in no orbital, as between the atoms. Most metals' empty p shells aren't projected on, so their neighbours' counts and shares take in part of that weight.", "The empty d shell of Ca is projected on for the shares, and not for the counts.", "The d shell of Ca is wide enough to take in part of the neighbours' states, so its weight at the Fermi level can be too high."], "values": {"filled_shells": {"Pd 4d": {"electrons_per_atom": 9.3, "centre_eV": -3.76, "lower_mark_eV": -5.6, "upper_mark_eV": -2.0}, "Si 3p": {"electrons_per_atom": 3.0, "centre_eV": -3.66, "lower_mark_eV": -6.1, "upper_mark_eV": -0.6}}, "states_at_the_fermi_level_per_eV_per_atom": 0.33, "mean_states_per_eV_per_atom_in_ranges_from_the_fermi_level": {"−1.5 to 0 eV": 0.4, "−0.3 to 0 eV": 0.3, "0 to 0.3 eV": 0.36, "0 to 1.5 eV": 0.39}, "shares_at_the_fermi_level_percent": {"Si 3p": 40, "Pd 4d": 31, "Ca 3d": 12, "the rest": 17}, "states_at_the_fermi_level_per_eV_per_atom_of_its_element": {"Ca 3d": 0.27, "Pd 4d": 0.19, "Si 3p": 0.43}}, "structure": {"cell": {"a": 3.94, "b": 9.863, "c": 11.213}, "sites": [["Ca", "2a", 0, 0.049, 0], ["Ca", "2a", 0, 0.4439, 0.2264], ["Pd", "2a", 0, 0.079, 0.6936], ["Pd", "2a", 0, 0.192, 0.4246], ["Pd", "2a", 0, 0.3986, 0.931], ["Pd", "2a", 0, 0.441, 0.5341], ["Pd", "2a", 0, 0.7461, 0.1043], ["Pd", "2a", 0, 0.7819, 0.3463], ["Pd", "2a", 0, 0.805, 0.7378], ["Si", "2a", 0, 0.0286, 0.2733], ["Si", "2a", 0, 0.3146, 0.7273], ["Si", "2a", 0, 0.6525, 0.9129], ["Si", "2a", 0, 0.6884, 0.5463]], "relaxed_in": "r²SCAN", "starting_structure": "a guess, made by putting other elements into another crystal's structure, and relaxing or resizing it with learned potentials"}, "ground_state": {"method": "r²SCAN", "program": "our DFT code", "energy_above_hull_meV_per_atom": 0, "magnetic_order": "none"}, "notes_on_the_results": {"notes": ["Within 1.5 eV of the Fermi level the density of states, per eV and atom and averaged over about 0.1 eV, is highest (0.50) at −0.55 eV. Within 1.5 eV of the Fermi level it is lowest (0.29) at −0.20 eV."]}, "run_times": {"this_property": ["Our DFT code, r²SCAN single point with density of states, 2 runs (26 atoms, 144 k-points, 714-point k-mesh for the density of states): 2.8 to 3.2 min each on 16 vCPUs (AMD EPYC).", "Of these, the runs added for the analysis of the shells (methods run: r²SCAN) used 51 vCPU-minutes.", "Of these, the runs added for the analysis of the Fermi level (methods run: r²SCAN) used 45 vCPU-minutes.", "A calculation may also rest on runs that weren't added for it."]}}